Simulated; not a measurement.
{"reaction": "NbF5 + HCl → NbClF4 + HF", "what": "Protolysis in the gas: the Cl of HCl takes the place of F on Nb, and that leaves with its H.", "about": "One reaction of two uncharged molecules in the gas. The first is a precursor for atomic layer or chemical vapour deposition, a fragment of one or the product of its earlier exchanges, and the other a co-reactant, etchant, by-product or radical that it may meet. Such reactions run where doses overlap, and are only analogues of those on a surface. The reaction was listed by rule, so the same pair may react faster in another way, and its molecules may never have been made. Each is taken as a monomer, though some, such as BH3 and many of Al's, dimerise. Formulas show which atoms are joined, and no multiple bonds.", "method": {"program": "PySCF 2.15.1, in Gaussian basis sets with density fitting. Elements beyond Kr have scalar-relativistic core potentials, and lighter ones no relativity.", "search": "The learned potential OrbMol-v2 searched each molecule's shapes, conformers and spins. It sought the path from random guesses with the bonds half made, and by drawing the free molecules together, and followed each saddle down on both sides. Isomers of one complex are taken to interconvert freely.", "structures": "The lowest few forms of each molecule and the lowest path's saddles were relaxed in ωB97X-D3(BJ), in def2-TZVP with def2-SVP on C and H. So were that path's intermediates, and the reactants' complex and the deepest one where the potential binds them by over 34 kJ/mol, in one whole spin. That functional also gave the harmonic vibrations (by finite differences), the dipoles, the Mayer bond orders and the Hirshfeld charges, whose free atoms are spherical, spin-restricted Hartree–Fock ones.", "energies": "Single points on those structures in def2-TZVPD, with no counterpoise correction. ωB97M-V is the main method, and each molecule has the spin that is lowest in it. Open shells are unrestricted, and so is a singlet saddle, pair's complex or molecule with a partly filled d shell, where ωB97X-D3(BJ) finds that lower. Those states were tested for stability only in that functional, from which the others start. The d⁰ molecules of Cr, Ru and Os were tested too, unless a doubt says otherwise, but are taken as open shells only where all four functionals prefer that by 8 kJ/mol or more, since exact exchange favours it. Other singlet molecules are restricted and untested. r²SCAN has no exact exchange, and usually puts barriers too low. Spin–orbit coupling is left out, but for the levels of free O, OH and halogen atoms, which are from separate first-order PBE0 runs in our DFT code.", "CCSD(T)": "On restricted Hartree–Fock orbitals with a frozen core, in def2-TZVPP, plus MP2's change on going to def2-QZVPP. It isn't extrapolated to a complete basis. Transition metals' outer s and p shells, and the d shells of Ga to Br and In to I, are correlated in these valence bases with no counterpoise correction, which overbinds their saddles and complexes (by up to 26 kJ/mol, or 39%, in a few tests in MP2).", "thermal_terms": "Ideal gases at 1 bar, of rigid rotors with unscaled harmonic vibrations, each in one conformer. The entropy of modes under about 100 cm⁻¹ is damped by Grimme's formula. All the methods share these terms.", "rates": "Transition-state theory from the free reactants over each saddle, with Eckart's tunnelling. That is in series with their meeting, as hard spheres 5 Å across, and with the products' parting, by detailed balance with such a meeting (or for a single product, with its falling apart at kT/h). They're forward rates, in the limit of high pressure, with any complex in a steady state. An error of 10 kJ/mol changes one eightfold at 300 °C. The shared entropies' error can be tenfold too, and isn't in the spread."}, "known_errors": ["Against measurements on small molecules, ωB97M-V missed three of our five marks. Its reaction enthalpies are off by 7 kJ/mol on average (8%) in 27 cases with no transition metal, which passed, and by 20 (24%) in 14 with one, which missed. Its 16 rates of abstraction are off threefold on average, which passed. Its 12 other rates are off twentyfold, and their changes between like cases by 106%, which missed. The worst are its only two of transition metals: Ti(NMe2)4 with NH3 is ten million times too slow, for no known reason, and Fe(CO)4 with H2, which changes spin, 20,000 times too fast. Its 20 activation energies are off by 7 kJ/mol (42%), which missed. In that order CCSD(T), which lacks that Ti case, is off by 6%, 16%, elevenfold, eightfold and 21%. Four more cases have no calculated rate. Nearly all the rates are of silanes and germanes, and none is of Mo, W, Ru, Rh or Ir, nor of an exchange between centres, a silylation, an addition to an oxo or a transfer of O.", "In 47 random cases with a rate, most of them small, a separate search from other random starts gave one over ten times higher in 1 (2%), by 300,000 times, and over ten times lower in 2.", "DFT refines only the potential's lowest saddle for a stage, unless that fails. "], "molecules": {"NbF5": {"spin": "singlet", "reacting_bonds": ["Nb–F 1.87 Å, order 0.93"], "charges_e": ["Nb +1.16"], "dipole_D": 0.01, "symmetry_number": 6}, "HCl": {"spin": "singlet", "reacting_bonds": ["H–Cl 1.28 Å, order 0.99"], "dipole_D": 1.26, "symmetry_number": 1}, "NbClF4": {"spin": "singlet", "reacting_bonds": ["Nb–Cl 2.25 Å, order 1.12"], "charges_e": ["Nb +1.06"], "dipole_D": 0.76, "symmetry_number": 2}, "HF": {"spin": "singlet", "reacting_bonds": ["H–F 0.93 Å, order 0.97"], "dipole_D": 1.9, "symmetry_number": 1}}, "reaction_enthalpy_at_298_K_kJ_mol": {"ωB97M-V": 32.9, "PW6B95-D3(BJ)": 26.0, "PBE0-D3(BJ)": 24.7, "r²SCAN-D4": 30.9, "CCSD(T)": 26.8, "range": "8.2 kJ/mol, 29% of their mean size", "signs": "agree"}, "of_which_zero_point_kJ_mol": 4.3, "reaction_entropy_at_298_K_J_mol_K": 5.9, "ωB97M-V_reaction_free_energy_at_1_bar_kJ_mol": {"100 °C": 30.8, "200 °C": 30.2, "300 °C": 29.7, "400 °C": 29.1}, "paths": [{"whole_spin": "singlet", "tries": 192, "path": "The lowest found. A lower one may exist.", "stages": [{"saddle_between": "the reactants' complex and the products' complex, by descents in DFT", "imaginary_mode_cm-1": "638i", "enthalpy_over_the_free_reactants_at_298_K_kJ_mol": {"ωB97M-V": 25.7, "PW6B95-D3(BJ)": 28.4, "PBE0-D3(BJ)": 21.7, "r²SCAN-D4": 13.8, "CCSD(T)": 25.4, "range": "14.6 kJ/mol, 63% of their mean size", "signs": "agree"}, "of_which_zero_point_kJ_mol": 0.9, "entropy_at_298_K_J_mol_K": -139.3, "parting": ["Nb–F 2.08 Å, order 0.49", "H–Cl 1.52 Å, order 0.52"], "forming": ["Nb–Cl 2.58 Å, order 0.59", "H–F 1.20 Å, order 0.39"], "charge_on_the_first_reactants_atoms_e": -0.01, "structure_Å": "Nb 0.00 0.00 0.00; F 0.23 1.53 1.02; F 0.64 -1.11 1.30; F 1.83 0.54 -0.82; F 0.04 -1.31 -1.31; F -1.81 -0.04 0.20; Cl -0.21 1.63 -1.98; H 1.19 1.21 -1.58"}], "lowest_complexes_found": [{"what": "the products' complex", "enthalpy_over_the_free_reactants_at_298_K_kJ_mol": {"ωB97M-V": 1.2, "PW6B95-D3(BJ)": -0.1, "PBE0-D3(BJ)": 0.4, "r²SCAN-D4": -1.9, "range": "3.1 kJ/mol, of values near zero", "signs": "too near zero to tell"}, "entropy_at_298_K_J_mol_K": -119.5, "parting": ["Nb–F 2.39 Å, order 0.23", "H–Cl 2.44 Å, order 0.04"], "forming": ["Nb–Cl 2.35 Å, order 0.97", "H–F 0.94 Å, order 0.90"], "charge_on_the_first_reactants_atoms_e": -0.01}]}], "rates": {"°C": [100, 200, 300, 400], "log10_rate_constant_cm3_per_molecule_and_s": {"ωB97M-V": [-17.3, -16.4, -15.7, -15.2], "PW6B95-D3(BJ)": [-17.6, -16.6, -15.9, -15.4], "PBE0-D3(BJ)": [-16.7, -15.9, -15.3, -14.9], "r²SCAN-D4": [-15.6, -15.0, -14.6, -14.3], "CCSD(T)": [-17.2, -16.3, -15.6, -15.2], "range": [2.0, 1.6, 1.3, 1.1]}, "ωB97M-V_log10_chance_per_collision": [-7.9, -7.0, -6.4, -6.0], "ωB97M-V_limited_at_300_°C_by": "a saddle", "ωB97M-V_tunnelling_factor_at_the_highest_saddle": [1.0, 1.0, 1.0, 1.0]}, "run_times": ["search over shapes, conformers and spins, with the learned potential OrbMol-v2, 4 runs (2 to 6 atoms): 10 to 25 s each on 4 vCPUs (AMD EPYC).", "ωB97X-D3(BJ) relaxations and vibrations, and single points in four functionals, in PySCF, 2 runs (6 atoms): 133 to 293 s each on 8 vCPUs (AMD EPYC).", "ωB97X-D3(BJ) relaxations and vibrations, and single points in four functionals, in PySCF, 2 runs (2 atoms): 8 to 10 s each on 4 vCPUs (AMD EPYC).", "search for a reaction's path, with the learned potential OrbMol-v2, 2 runs (8 atoms): 170 to 205 s each on 16 vCPUs (AMD EPYC, Intel Xeon).", "ωB97X-D3(BJ) saddle search and vibrations, and single points in four functionals, in PySCF (8 atoms): 1,706 s on 8 vCPUs (Intel Xeon).", "ωB97X-D3(BJ) relaxation of a complex, its vibrations, and single points in four functionals, in PySCF (8 atoms): 488 s on 8 vCPUs (AMD EPYC).", "CCSD(T) in a triple-zeta basis, and MP2 in that and a quadruple-zeta one, in PySCF (8 atoms): 1,816 s on 16 vCPUs (AMD EPYC).", "CCSD(T) in a triple-zeta basis, and MP2 in that and a quadruple-zeta one, in PySCF, 2 runs (6 atoms): 463 to 579 s each on 8 vCPUs (AMD EPYC).", "CCSD(T) in a triple-zeta basis, and MP2 in that and a quadruple-zeta one, in PySCF, 2 runs (2 atoms): 4 s each on 4 vCPUs (AMD EPYC)."]}